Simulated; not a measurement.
{"material": "Pmc2₁ ScAlN₂(010) [wurtzite (10-10)] on Fd-3m ZnRh₂O₄(110)", "family": "junctions of semiconductors and insulators", "design": {"substrate": "ZnRh2O4", "film": "ScAlN2", "fit": 1}, "method": "One abrupt interface between two stoichiometric slabs in vacuum, at 0 K, with the film strained to the substrate. Indices are on the axes of each space group's standard setting. Each crystal was relaxed beforehand in r²SCAN+rVV10 in VASP. The learned potential PET-MAD ranked its faces and endings, and with D3 chose the arrangement, and but for magnetic metals and some other magnets set the film's thinning and inner displacements and each slab's far face, which DFT holds as they are. r²SCAN+rVV10 in our DFT code (PAW, 480 eV, dipole correction) relaxed up to 6 Å on each side of the interface, and the same atoms of each slab alone, for up to three pairs of endings. The values are those of the pair with the highest work of separation less the cost of its two cuts, which is the potential's less what the bare slabs gain in DFT. Band edges are those of the unstrained bulk crystals in HSE06, plus any spin–orbit shift from r²SCAN in VASP, lined up by the atoms' potentials in each slab's middle, and followed to the interface along any field there.", "check_against_measurements": {"summary": "The valence offsets were compared with published measurements on 103 pairs, whatever face was measured, and the conduction offsets on 40, many of them derived from measured gaps. They were 0.91 and 0.93 eV off (root mean square). Half of the valence offsets were within 0.38 eV, but 19 missed by over 1 eV, and the worst by 3.9 eV. Sorted afterwards, those with a face that is said to be made neutral by a partly filled plane, or with a warning of a field, did no better than predicting no change, and those with a gap of over 6 eV were about 1.2 eV off. The work and the dipole are unchecked. About a fifth of the library was added after this comparison: most of its magnets, ordered alloys and semimetals, every crystal of over 24 atoms, and those with Pr, Nd or a noble gas.", "properties": {"valence offset": {"bar": "missed, with a mean error in a change of 0.92 eV, against a bar of 0.35 and 1.76 for predicting no change", "least_change_taken_as_resolved": "0.95 eV"}, "conduction offset": {"bar": "missed, with a mean error in a change of 0.70 eV, against a bar of 0.35 and 1.42 for predicting no change", "least_change_taken_as_resolved": "0.95 eV"}}}, "known_limit": "Our DFT code often warns that a k-mesh, which is shifted off Γ, lacks the crystal's symmetry. For 107 bulk crystals with that warning, the HSE06 gaps were within 0.1 eV of VASP's. Its effect on the slabs is untested.", "warnings": ["Under this face, ScAlN₂'s ordered cell has planes with unlike shares of Sc and Al, where a random alloy's are alike. So its bare levels and the values belong to this ordering and ending, and needn't be the alloy's.", "ScAlN₂ is a small ordered cell, which stands for a crystal whose mixed atoms are usually disordered. Its gap and band edges may differ from a random one's by a few tenths of an eV.", "Nothing tests how far the two crystals would react in time, or whether this interface could be grown. Other faces, endings or oxygen contents can give very different values."], "caution": "Some of these results are doubtful; see the notes after them.", "substrate": {"formula": "ZnRh2O4", "space_group": "Fd-3m", "lattice_lengths_A": [8.506, 8.506, 8.506], "face": "(110)", "cells_in_the_ending": 1, "outer_planes_before_relaxing": "RhO₂, Zn₂Rh₂O₄ at 1.5 Å, Rh₂O₄ at 3.0 Å (the cut goes through a plane of Rh₂O₄, and leaves it partly filled, with RhO₂)", "on_the_relaxed_bare_face": "each element's outermost atom lies at a depth of 0.0 Å for Rh, 0.3 Å for O and 2.0 Å for Zn", "hse06_gap_eV": 2.93, "r2scan_rvv10_gap_without_spin_orbit_coupling_eV": 1.38, "spin_orbit_coupling_included": true, "bare_ionisation_energy_eV": 6.22, "bare_electron_affinity_eV": 3.29}, "film": {"formula": "ScAlN2", "space_group": "Pmc2_1", "lattice_lengths_A": [3.322, 5.916, 4.934], "face": "(010)", "cells_in_the_ending": 1, "outer_planes_before_relaxing": "ScN, AlN at 1.0 Å, AlN at 2.8 Å", "on_the_relaxed_bare_face": "each element's outermost atom lies at a depth of 0.0 Å for Sc, 0.0 Å for N and 0.8 Å for Al", "note": "The lattice lengths are the unstrained crystal's, and the bare levels the strained film's.", "hse06_gap_eV": 4.21, "r2scan_rvv10_gap_without_spin_orbit_coupling_eV": 3.37, "spin_orbit_coupling_included": false, "bare_ionisation_energy_eV": 4.68, "bare_electron_affinity_eV": 0.47}, "fit": "3 cells of ScAlN₂(010) on 1 of ZnRh₂O₄(110), with [10-1] along [1-10], in 51.2 Å² and 208 atoms; the film is strained by +4.5% and −0.5% in the plane and −2.0% along its normal", "values": {"valence_offset_eV": -0.05, "conduction_offset_eV": 1.22, "work_of_separation_J_per_m2": 2.51, "shortest_distance_across_A": 1.52, "interface_dipole_eV": -1.6, "alignment": "between types I and II, as the two valence edges are nearly level"}, "standard_errors": {"valence_offset_eV": 0.01, "conduction_offset_eV": 0.01, "interface_dipole_eV": 0.37, "shortest_distance_across_A": 0.17}, "definitions": {"valence_offset_eV": "The film's valence edge less the substrate's.", "conduction_offset_eV": "The film's conduction edge less the substrate's.", "work_of_separation_J_per_m2": "The energy to part the interface into two relaxed slabs, with the film still strained.", "shortest_distance_across_A": "The shortest distance between an atom of the substrate and one of the film.", "interface_dipole_eV": "How far joining raises the film's levels against the substrate's, from where a common vacuum level puts them.", "standard_errors": "Rough allowances for tied endings, a field in a slab, charge in r²SCAN's bands or a semimetal's gap on the k-mesh. They aren't statistical, and leave out the method's own error."}, "search": ["the learned potential PET-MAD, with D3's dispersion, relaxed 64 placings of 3 pairs of endings, and has a work of separation of 2.50 J/m² for this one", "ZnRh₂O₄ ends, before relaxing and in one cell of its face, in RhO₂, Zn₂Rh₂O₄ at 1.5 Å, Rh₂O₄ at 3.0 Å (the cut goes through a plane of Rh₂O₄, and leaves it partly filled, with RhO₂)", "ScAlN₂ ends, before relaxing and in one cell of its face, in ScN, AlN at 1.0 Å, AlN at 2.8 Å", "ScAlN₂'s indices are on its ordered cell's axes, and its (010) is the (10-10) face of its parent wurtzite"], "other_endings": ["in the same DFT with ZnRh₂O₄ ending in RhO₂, Zn₂Rh₂O₄ at 1.6 Å (the cut goes through a plane of Rh₂O₄, and leaves it partly filled, with RhO₂), which ranks 0.03 J/m² behind: valence offset −0.08 eV, conduction offset +1.19 eV, dipole −2.34 eV and work of separation 2.50 J/m², with a bare ionisation energy of 6.93 eV for ZnRh₂O₄ and N–Rh nearest across (its joined cell's furthest atom, of O, moved 2.65 Å; less sure, for a field in a slab, states deep in a bare slab's gap, a rearranged joined cell and the start of a reaction or of mixing)", "in the same DFT with ZnRh₂O₄ ending in ZnRhO₂, Rh₂O₄ at 1.5 Å (the cut goes through a plane of Zn₂Rh₂O₄, and leaves it partly filled, with ZnRhO₂), which ranks 0.10 J/m² behind: valence offset +0.06 eV, conduction offset +1.34 eV, dipole −1.67 eV and work of separation 2.49 J/m², with a bare ionisation energy of 6.41 eV for ZnRh₂O₄ and N–Rh nearest across (its joined cell's furthest atom, of O, moved 0.48 Å; less sure, for a field in a slab and states deep in a bare slab's gap)", "another pair of endings ties with the first, in this ranking or in the potential's alone, so its values could have come first"], "bonding": "shortest distance across 1.52 Å (N–O, the film's atom first); contacts within 1.17 times their covalent radii and 0.7 Å of both atoms' shortest: N–O 2.0 per nm² at 1.52 Å, Sc–O 7.8 per nm² at 2.06–2.45 Å, N–Rh 3.9 per nm² at 2.14–2.24 Å, Sc–Rh 2.0 per nm² at 2.43 Å, Al–Rh 2.0 per nm² at 2.49 Å", "structure": {"cell_A": [[6.014, 0.0, 0.0], [0.0, 8.506, 0.0], [0.0, 0.0, 60.48]], "symbols": "Rh O O Zn Zn Rh Rh O O O O O O Rh Rh O O Zn Zn Rh Rh O O O O O O Rh Rh O O Zn Zn Rh Rh O O O O O O Rh Rh O O Zn Zn Rh Rh O O O O O O Rh Rh O O Zn Zn Rh Rh O O O O O O Rh Rh O O Zn Zn Rh Rh O O O O O O Rh Rh O O Zn Zn Rh Rh O O O O O O Rh Rh O O Zn Zn Rh Rh O O O O O O Rh Sc N Al N N Al N Sc Sc N Al N N Al N Sc Sc N Al N N Al N Sc Sc N Al N N Al N Sc Sc N Al N N Al N Sc Sc N Al N N Al N Sc Sc N Al N N Al N Sc Sc N Al N N Al N Sc Sc N Al N N Al N Sc Sc N Al N N Al N Sc Sc N Al N N Al N Sc Sc N Al N N Al N Sc", "substrate_atoms": 112, "positions_from_the_learned_potential_A": [[6.01, 3.13, 7.14], [3.01, 1.21, 7.45], [0.0, 1.22, 7.35], [0.0, 6.81, 9.23], [3.01, 4.03, 9.05], [4.48, 1.06, 8.65], [1.53, 1.06, 8.65], [1.36, 3.16, 8.68], [1.63, 7.59, 8.79], [4.65, 3.16, 8.67], [4.39, 7.59, 8.79], [0.0, 1.15, 10.09], [3.01, 0.99, 10.1], [3.01, 7.47, 10.21], [0.0, 3.19, 10.2], [6.01, 5.24, 10.36], [3.01, 5.41, 10.36], [3.01, 2.09, 11.73], [0.0, 0.04, 11.73], [1.5, 5.32, 11.75], [4.51, 5.32, 11.75], [4.41, 7.36, 11.74], [4.64, 3.26, 11.71], [1.61, 7.36, 11.74], [1.38, 3.26, 11.71], [3.01, 5.4, 13.12], [0.0, 5.23, 13.12], [0.0, 3.19, 13.24], [3.01, 7.44, 13.24], [3.01, 0.98, 13.35], [0.0, 1.15, 13.35], [0.0, 6.38, 14.74], [3.01, 4.25, 14.74], [4.51, 1.06, 14.74], [1.5, 1.06, 14.74], [1.39, 3.11, 14.74], [1.62, 7.52, 14.74], [4.63, 3.11, 14.74], [4.39, 7.52, 14.74], [0.0, 1.15, 16.13], [3.01, 0.98, 16.13], [3.01, 7.44, 16.24], [0.0, 3.19, 16.24], [0.0, 5.23, 16.36], [3.01, 5.4, 16.36], [3.01, 2.13, 17.75], [0.0, 0.0, 17.75], [1.5, 5.32, 17.75], [4.51, 5.32, 17.75], [4.39, 7.36, 17.75], [4.63, 3.27, 17.75], [1.62, 7.36, 17.75], [1.39, 3.27, 17.75], [3.01, 5.4, 19.13], [0.0, 5.23, 19.13], [0.0, 3.19, 19.25], [3.01, 7.44, 19.25], [3.01, 0.98, 19.37], [0.0, 1.15, 19.37], [0.0, 6.38, 20.75], [3.01, 4.25, 20.75], [4.51, 1.06, 20.75], [1.5, 1.06, 20.75], [1.39, 3.11, 20.75], [1.62, 7.52, 20.75], [4.63, 3.11, 20.75], [4.39, 7.52, 20.75], [0.0, 1.15, 22.14], [3.01, 0.98, 22.14], [3.01, 7.44, 22.26], [0.0, 3.19, 22.26], [0.0, 5.23, 22.37], [3.01, 5.4, 22.37], [3.01, 2.13, 23.76], [0.0, 0.0, 23.76], [1.5, 5.32, 23.76], [4.51, 5.32, 23.76], [4.39, 7.36, 23.76], [4.63, 3.27, 23.76], [1.62, 7.36, 23.76], [1.39, 3.27, 23.76], [3.01, 5.4, 25.15], [0.0, 5.23, 25.15], [0.0, 3.19, 25.26], [3.01, 7.44, 25.26], [3.01, 0.98, 25.38], [0.0, 1.15, 25.38], [0.02, 6.37, 26.73], [3.02, 4.25, 26.74], [4.52, 1.06, 26.76], [1.51, 1.07, 26.76], [1.38, 3.11, 26.76], [1.62, 7.53, 26.8], [4.63, 3.1, 26.8], [4.38, 7.52, 26.76], [0.02, 1.17, 28.16], [3.03, 0.97, 28.13], [3.06, 7.44, 28.28], [0.07, 3.19, 28.31], [0.13, 5.24, 28.37], [3.1, 5.4, 28.35], [3.18, 2.39, 29.43], [0.21, 8.36, 29.53], [1.63, 5.28, 29.74], [4.63, 5.34, 29.72], [4.56, 7.4, 29.59], [4.77, 3.3, 29.94], [1.79, 7.43, 30.03], [1.54, 3.31, 29.63], [3.16, 5.44, 31.13], [0.1, 5.35, 30.98], [3.58, 7.9, 31.27], [5.13, 8.16, 53.34], [1.46, 6.51, 53.33], [2.12, 8.16, 52.56], [0.55, 0.77, 52.44], [2.56, 7.86, 50.74], [4.09, 6.77, 50.64], [5.4, 7.97, 49.8], [1.17, 6.71, 49.76], [5.18, 8.13, 47.68], [1.39, 6.56, 47.64], [2.08, 8.18, 46.76], [0.55, 0.77, 46.66], [2.55, 7.85, 44.98], [4.09, 6.76, 44.88], [5.4, 7.97, 44.01], [1.17, 6.71, 43.97], [5.18, 8.13, 41.88], [1.39, 6.56, 41.84], [2.08, 8.18, 40.97], [0.55, 0.77, 40.87], [2.55, 7.85, 39.19], [4.09, 6.76, 39.09], [5.4, 7.97, 38.21], [1.17, 6.71, 38.17], [5.17, 8.14, 36.1], [1.39, 6.57, 36.05], [2.09, 8.16, 35.13], [0.55, 0.73, 35.04], [2.57, 7.83, 33.26], [4.12, 6.68, 33.37], [5.34, 7.96, 32.44], [0.99, 6.73, 32.24], [1.12, 2.49, 53.34], [3.46, 0.84, 53.33], [4.13, 2.49, 52.56], [2.56, 3.6, 52.44], [4.56, 2.19, 50.74], [0.08, 1.1, 50.64], [1.39, 2.3, 49.8], [3.18, 1.04, 49.76], [1.17, 2.46, 47.68], [3.39, 0.89, 47.64], [4.09, 2.51, 46.76], [2.55, 3.6, 46.66], [4.56, 2.18, 44.98], [0.08, 1.09, 44.88], [1.39, 2.3, 44.01], [3.17, 1.04, 43.97], [1.17, 2.46, 41.88], [3.39, 0.89, 41.84], [4.09, 2.51, 40.97], [2.55, 3.6, 40.87], [4.56, 2.18, 39.19], [0.08, 1.09, 39.09], [1.39, 2.3, 38.21], [3.17, 1.04, 38.17], [1.18, 2.42, 36.08], [3.38, 0.88, 36.02], [4.11, 2.57, 35.18], [2.56, 3.62, 35.12], [4.5, 2.26, 33.4], [5.95, 1.11, 33.3], [1.19, 2.42, 32.57], [2.9, 1.32, 32.6], [3.13, 5.33, 53.34], [5.47, 3.67, 53.33], [0.12, 5.33, 52.56], [4.56, 6.44, 52.44], [0.55, 5.02, 50.74], [2.08, 3.94, 50.64], [3.4, 5.14, 49.8], [5.18, 3.88, 49.76], [3.17, 5.29, 47.68], [5.4, 3.72, 47.64], [0.08, 5.35, 46.76], [4.56, 6.44, 46.66], [0.55, 5.02, 44.98], [2.09, 3.93, 44.88], [3.4, 5.14, 44.01], [5.17, 3.88, 43.97], [3.17, 5.29, 41.88], [5.4, 3.72, 41.84], [0.08, 5.35, 40.97], [4.56, 6.44, 40.87], [0.55, 5.02, 39.19], [2.09, 3.93, 39.09], [3.4, 5.14, 38.21], [5.17, 3.88, 38.17], [3.14, 5.31, 36.14], [5.42, 3.71, 36.07], [0.07, 5.35, 35.21], [4.53, 6.43, 35.14], [0.55, 5.1, 33.47], [2.02, 3.97, 33.38], [3.49, 4.96, 32.51], [5.48, 3.74, 32.17]], "relaxed_positions_A": [[6.01, 3.13, 7.14], [3.01, 1.21, 7.45], [0.0, 1.22, 7.35], [0.0, 6.81, 9.23], [3.01, 4.03, 9.05], [4.48, 1.06, 8.65], [1.53, 1.06, 8.65], [1.36, 3.16, 8.68], [1.63, 7.59, 8.79], [4.65, 3.16, 8.67], [4.39, 7.59, 8.79], [0.0, 1.15, 10.09], [3.01, 0.99, 10.1], [3.01, 7.47, 10.21], [0.0, 3.19, 10.2], [6.01, 5.24, 10.36], [3.01, 5.41, 10.36], [3.01, 2.09, 11.73], [0.0, 0.04, 11.73], [1.5, 5.32, 11.75], [4.51, 5.32, 11.75], [4.41, 7.36, 11.74], [4.64, 3.26, 11.71], [1.61, 7.36, 11.74], [1.38, 3.26, 11.71], [3.01, 5.4, 13.12], [0.0, 5.23, 13.12], [0.0, 3.19, 13.24], [3.01, 7.44, 13.24], [3.01, 0.98, 13.35], [0.0, 1.15, 13.35], [0.0, 6.38, 14.74], [3.01, 4.25, 14.74], [4.51, 1.06, 14.74], [1.5, 1.06, 14.74], [1.39, 3.11, 14.74], [1.62, 7.52, 14.74], [4.63, 3.11, 14.74], [4.39, 7.52, 14.74], [0.0, 1.15, 16.13], [3.01, 0.98, 16.13], [3.01, 7.44, 16.24], [0.0, 3.19, 16.24], [0.0, 5.23, 16.36], [3.01, 5.4, 16.36], [3.01, 2.13, 17.75], [0.0, 0.0, 17.75], [1.5, 5.32, 17.75], [4.51, 5.32, 17.75], [4.39, 7.36, 17.75], [4.63, 3.27, 17.75], [1.62, 7.36, 17.75], [1.39, 3.27, 17.75], [3.01, 5.4, 19.13], [0.0, 5.23, 19.13], [0.0, 3.19, 19.25], [3.01, 7.44, 19.25], [3.01, 0.98, 19.37], [0.0, 1.15, 19.37], [0.0, 6.38, 20.75], [3.01, 4.25, 20.75], [4.51, 1.06, 20.75], [1.5, 1.06, 20.75], [1.39, 3.11, 20.75], [1.62, 7.52, 20.75], [4.63, 3.11, 20.75], [4.39, 7.52, 20.75], [0.0, 1.15, 22.14], [3.01, 0.98, 22.14], [3.01, 7.44, 22.26], [0.0, 3.19, 22.26], [0.0, 5.23, 22.37], [3.01, 5.4, 22.37], [3.01, 2.13, 23.76], [0.0, 0.0, 23.76], [1.5, 5.32, 23.76], [4.51, 5.32, 23.76], [4.39, 7.36, 23.76], [4.63, 3.27, 23.76], [1.62, 7.36, 23.76], [1.39, 3.27, 23.76], [3.01, 5.4, 25.15], [0.0, 5.23, 25.15], [0.0, 3.19, 25.26], [3.01, 7.44, 25.26], [3.01, 0.98, 25.38], [0.0, 1.15, 25.38], [0.01, 6.37, 26.75], [3.02, 4.24, 26.76], [4.52, 1.06, 26.76], [1.51, 1.07, 26.76], [1.38, 3.11, 26.75], [1.61, 7.53, 26.78], [4.63, 3.1, 26.79], [4.39, 7.52, 26.75], [0.02, 1.16, 28.16], [3.02, 0.97, 28.13], [3.05, 7.44, 28.27], [0.07, 3.19, 28.32], [0.13, 5.23, 28.36], [3.1, 5.41, 28.35], [3.19, 2.35, 29.49], [0.18, 8.4, 29.59], [1.64, 5.28, 29.75], [4.62, 5.35, 29.73], [4.55, 7.39, 29.57], [4.78, 3.3, 29.95], [1.77, 7.43, 30.0], [1.56, 3.31, 29.6], [3.16, 5.45, 31.13], [0.09, 5.36, 30.99], [3.58, 7.89, 31.26], [5.16, 8.17, 53.35], [1.48, 6.51, 53.34], [2.14, 8.17, 52.57], [0.58, 0.77, 52.45], [2.58, 7.86, 50.75], [4.11, 6.78, 50.65], [5.42, 7.98, 49.81], [1.19, 6.72, 49.77], [5.2, 8.14, 47.69], [1.41, 6.56, 47.65], [2.11, 8.19, 46.77], [0.57, 0.78, 46.67], [2.58, 7.86, 44.99], [4.11, 6.77, 44.89], [5.42, 7.98, 44.02], [1.19, 6.72, 43.98], [5.2, 8.14, 41.89], [1.41, 6.56, 41.85], [2.11, 8.19, 40.98], [0.57, 0.78, 40.88], [2.58, 7.86, 39.2], [4.11, 6.77, 39.1], [5.42, 7.98, 38.22], [1.19, 6.72, 38.18], [5.19, 8.14, 36.11], [1.42, 6.58, 36.07], [2.11, 8.17, 35.12], [0.56, 0.74, 35.05], [2.6, 7.85, 33.27], [4.15, 6.7, 33.37], [5.37, 7.97, 32.42], [1.04, 6.72, 32.22], [1.15, 2.5, 53.35], [3.49, 0.84, 53.34], [4.15, 2.5, 52.57], [2.58, 3.61, 52.45], [4.58, 2.19, 50.75], [0.1, 1.11, 50.65], [1.41, 2.31, 49.81], [3.2, 1.05, 49.77], [1.19, 2.46, 47.69], [3.42, 0.89, 47.65], [4.11, 2.52, 46.77], [2.58, 3.61, 46.67], [4.58, 2.19, 44.99], [0.1, 1.1, 44.89], [1.41, 2.31, 44.02], [3.19, 1.05, 43.98], [1.19, 2.46, 41.89], [3.42, 0.89, 41.85], [4.11, 2.52, 40.98], [2.58, 3.61, 40.88], [4.58, 2.19, 39.2], [0.1, 1.1, 39.1], [1.41, 2.31, 38.22], [3.19, 1.05, 38.18], [1.2, 2.43, 36.09], [3.4, 0.89, 36.03], [4.13, 2.57, 35.19], [2.58, 3.64, 35.14], [4.53, 2.26, 33.41], [5.99, 1.12, 33.3], [1.23, 2.43, 32.59], [2.95, 1.33, 32.58], [3.15, 5.33, 53.35], [5.49, 3.68, 53.34], [0.14, 5.34, 52.57], [4.59, 6.44, 52.45], [0.57, 5.03, 50.75], [2.11, 3.94, 50.65], [3.42, 5.14, 49.81], [5.2, 3.88, 49.77], [3.19, 5.3, 47.69], [5.42, 3.73, 47.65], [0.1, 5.36, 46.77], [4.58, 6.45, 46.67], [0.57, 5.03, 44.99], [2.11, 3.94, 44.89], [3.42, 5.14, 44.02], [5.2, 3.88, 43.98], [3.19, 5.3, 41.89], [5.42, 3.73, 41.85], [0.1, 5.36, 40.98], [4.58, 6.45, 40.88], [0.57, 5.03, 39.2], [2.11, 3.94, 39.1], [3.42, 5.14, 38.22], [5.2, 3.88, 38.18], [3.17, 5.32, 36.14], [5.45, 3.71, 36.08], [0.1, 5.36, 35.22], [4.56, 6.44, 35.14], [0.57, 5.11, 33.47], [2.05, 3.98, 33.4], [3.51, 4.98, 32.53], [5.5, 3.75, 32.18]], "largest_force_eV_per_A": 0.03}, "notes_on_the_results": {"warnings": ["Alone, the slab of ZnRh₂O₄ has states deep in its gap, as a face that isn't fully reconstructed does. Its bare levels, the dipole and the work may therefore be far from a real surface's, and so may the line-up where the crystals hardly bond.", "The joined cell has next to no gap in r²SCAN, so the offsets depend on how the states there are filled."]}, "run_times": ["structure search with the learned potential PET-MAD and D3 (208 atoms): 620 s on 16 vCPUs (AMD EPYC).", "r²SCAN+rVV10 potentials and edges of a bulk crystal in our DFT code, 2 runs (8 to 14 atoms): 4 to 10 s each on 16 vCPUs (AMD EPYC).", "HSE06 band edges of a bulk crystal in our DFT code, 2 runs (8 to 14 atoms): 5 to 31 s each on 16 vCPUs (AMD EPYC, Intel Xeon).", "r²SCAN+rVV10 relaxation of a slab in our DFT code, 7 runs (96 to 208 atoms): 82 to 2,021 s each on 16 vCPUs (AMD EPYC, Intel Xeon).", "r²SCAN+rVV10 single point of a slab in our DFT code, 7 runs (96 to 208 atoms): 68 to 1,066 s each on 16 vCPUs (AMD EPYC, Intel Xeon)."]}